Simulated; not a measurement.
{"series": "Wet etching by H₃O⁺ (hydrolysis), with 3 further water molecules: Si–H, with OH or SiH₃ on the centre", "what_changes": "the number of SiH₃ groups on the centre", "about": "These values are gathered from the members' own records, and the series may have further members that aren't given here. A pair of members is compared in the methods that have both. The methods disagree on it if two put it in opposite orders, each by more than any stated margin, and it's otherwise too close to tell if one is within that margin. Signs are counted likewise. A percentage is null where the mean size is within the margin. Agreement between methods doesn't show that they're right.", "quantities": [{"quantity": "the free-energy barrier at 25 °C, in kJ/mol, as the largest rise from the separate reactants, their complex or an intermediate", "methods_and_checks": ["Each cluster is a free molecule, whose name gives the bond that breaks after a dash, or as atoms 1 and 2 of its SMILES, and one step's rate isn't a film's etch rate. The functionals' values are def2-TZVPD single points by PySCF 2.15.1, in SMD water unless another continuum is named, on B3LYP-D4's structures, which a learned potential proposed, and with B3LYP-D4's vibrations. Any CCSD(T) is Psi4 1.11's DLPNO, with MP2's correction to the basis limit and ωB97M-V's solvation. The separate reactants are the cluster alone, and the etchant with its waters, each at 1 mol/L but for water, which is pure. Every method's barrier is along the path whose top is the lowest found by ωB97M-V, though it may start from a minimum beside that path, and every method's highest free energy is on that same path, which needn't be the lowest by the other methods. These calculations missed their check against measurements. ωB97M-V's barriers are 13 kJ/mol (17%) off on average for molecules in water, and order 49 of 53 clearly different pairs rightly, but its differences are about as far off as the measured ones are large. Against films' etch rates it's 27 kJ/mol (30%) off for Si, Ge and their compounds, and 44 (54%) too low for metals' oxides. It orders only 24 of 35 clear pairs of films rightly, and wrongly makes nitride faster than silica in dilute HF, and Ge slower than Si in H₂O₂.", "H₃O⁺ has to stay beside the bond, and one of its own few waters attacks, so its barrier is probably higher than in a bath. ", "Water's own path also runs in such a bath, so a barrier above water's doesn't mean that this etchant slows the step."], "members": [{"member": "Si(OH)₃–H", "note": "Associative. Its record lists a doubt.", "PBE0-D3(BJ)": 113.9, "r²SCAN-D4": 99.6, "LC-ωPBE-D3(BJ)": 122.7, "CCSD(T)": 127.7, "ωB97M-V in C-PCM": 123.6}, {"member": "Si(SiH₃)(OH)₂–H", "note": "Direct.", "PBE0-D3(BJ)": 104.5, "r²SCAN-D4": 91.3, "CCSD(T)": 122.0, "ωB97M-V in C-PCM": 118.3}, {"member": "Si(SiH₃)₂(OH)–H", "note": "Direct.", "PBE0-D3(BJ)": 108.3, "r²SCAN-D4": 98.3, "LC-ωPBE-D3(BJ)": 117.6, "CCSD(T)": 125.0, "ωB97M-V in C-PCM": 118.5}, {"member": "Si(SiH₃)₃–H", "note": "Direct.", "PBE0-D3(BJ)": 130.6, "r²SCAN-D4": 125.3, "LC-ωPBE-D3(BJ)": 136.7, "CCSD(T)": 150.5, "ωB97M-V in C-PCM": 141.1}]}, {"quantity": "the path's highest free energy above the separate reactants at 25 °C, in kJ/mol", "methods_and_checks": ["Each cluster is a free molecule, whose name gives the bond that breaks after a dash, or as atoms 1 and 2 of its SMILES, and one step's rate isn't a film's etch rate. The functionals' values are def2-TZVPD single points by PySCF 2.15.1, in SMD water unless another continuum is named, on B3LYP-D4's structures, which a learned potential proposed, and with B3LYP-D4's vibrations. Any CCSD(T) is Psi4 1.11's DLPNO, with MP2's correction to the basis limit and ωB97M-V's solvation. The separate reactants are the cluster alone, and the etchant with its waters, each at 1 mol/L but for water, which is pure. Every method's barrier is along the path whose top is the lowest found by ωB97M-V, though it may start from a minimum beside that path, and every method's highest free energy is on that same path, which needn't be the lowest by the other methods. These calculations missed their check against measurements. ωB97M-V's barriers are 13 kJ/mol (17%) off on average for molecules in water, and order 49 of 53 clearly different pairs rightly, but its differences are about as far off as the measured ones are large. Against films' etch rates it's 27 kJ/mol (30%) off for Si, Ge and their compounds, and 44 (54%) too low for metals' oxides. It orders only 24 of 35 clear pairs of films rightly, and wrongly makes nitride faster than silica in dilute HF, and Ge slower than Si in H₂O₂.", "H₃O⁺ has to stay beside the bond, and one of its own few waters attacks, so its barrier is probably higher than in a bath. ", "Water's own path also runs in such a bath, so a barrier above water's doesn't mean that this etchant slows the step."], "members": [{"member": "Si(OH)₃–H", "PBE0-D3(BJ)": 113.9, "r²SCAN-D4": 99.6, "LC-ωPBE-D3(BJ)": 122.7, "CCSD(T)": 127.7, "ωB97M-V in C-PCM": 123.6}, {"member": "Si(SiH₃)(OH)₂–H", "PBE0-D3(BJ)": 104.5, "r²SCAN-D4": 91.3, "CCSD(T)": 122.0, "ωB97M-V in C-PCM": 118.3}, {"member": "Si(SiH₃)₂(OH)–H", "PBE0-D3(BJ)": 108.3, "r²SCAN-D4": 98.3, "LC-ωPBE-D3(BJ)": 117.6, "CCSD(T)": 125.0, "ωB97M-V in C-PCM": 118.5}, {"member": "Si(SiH₃)₃–H", "PBE0-D3(BJ)": 130.6, "r²SCAN-D4": 125.3, "LC-ωPBE-D3(BJ)": 136.7, "CCSD(T)": 150.5, "ωB97M-V in C-PCM": 141.1}]}]}